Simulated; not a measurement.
{"series": "Paramagnetic pairs with an interstitial H in bulk hexagonal BN, at the charge +1", "what_changes": "its partner (a small v is a vacancy)", "about": "These values are gathered from the members' own records, and the series may have further members that aren't given here. A pair of members is compared in the methods that have both. The methods disagree on it if two put it in opposite orders, each by more than any stated margin, and it's otherwise too close to tell if one is within that margin. Signs are counted likewise. A percentage is null where the mean size is within the margin. Agreement between methods doesn't show that they're right.", "quantities": [{"quantity": "the principal hyperfine coupling of ¹¹B, for the shell and along the axis where it's largest in HSE06, in MHz", "methods_and_checks": ["These are calculated by DFT in VASP, in HSE06, a dielectric-dependent PBE0, r²SCAN and PBEsol, all at HSE06's static structure, with no spin–orbit coupling. Even in the hybrids, a small isotropic part can be off by tens of per cent or more for that reason, as each record's tests on radicals show. Each cell has one k-point. For the same spin density a coupling goes as 1/S. Against measured couplings, HSE06's median error in size was 7% for nuclei other than transition-metal guests' own, which passed our check, and 39% for those, which missed it: d³ and d⁵ ions were too small, and the d⁷ and d⁸ ions of Co, Ni and Cu too large."], "members": [{"member": "C_B, S = 1/2", "note": "never the lowest charge", "HSE06": -7.77, "DD-PBE0": -7.85, "r²SCAN": -8.23, "PBEsol": -5.56}, {"member": "H_i, S = 1/2", "note": "never the lowest charge", "HSE06": -23.4, "DD-PBE0": -23.6, "r²SCAN": -18.4, "PBEsol": -13.0}, {"member": "Mg_B, S = 1/2", "HSE06": -22.8, "DD-PBE0": -23.2, "r²SCAN": -24.1, "PBEsol": -14.7}, {"member": "O_N, S = 1/2", "HSE06": 26.6, "DD-PBE0": 26.6, "r²SCAN": 29.7, "PBEsol": 32.2}, {"member": "Si_B, S = 1/2", "note": "never the lowest charge", "HSE06": -3.51, "DD-PBE0": -3.5, "r²SCAN": -3.53, "PBEsol": -3.23}, {"member": "v_N, S = 1/2", "note": "never the lowest charge", "HSE06": 184.0, "DD-PBE0": 183.0, "r²SCAN": 206.0, "PBEsol": 177.0}], "agreement": {"margin": 1.0, "all methods": {"on_each_member's_sign": {"agree": 6, "disagree": 0}, "on_each_pair's_order": {"agree": 14, "disagree": 0, "too_close_to_tell": 1}}, "DD-PBE0 against HSE06": {"on_each_member's_sign": {"agree": 6, "disagree": 0}, "on_each_pair's_order": {"agree": 14, "disagree": 0, "too_close_to_tell": 1}, "mean_difference": -0.278, "mean_absolute_difference_as_percent_of_the_mean_size": 0.6, "mean_absolute_difference_in_changes_between_members_as_percent_of_their_mean_size": 0.5}, "r²SCAN against HSE06": {"on_each_member's_sign": {"agree": 6, "disagree": 0}, "on_each_pair's_order": {"agree": 14, "disagree": 0, "too_close_to_tell": 1}, "mean_difference": 4.72, "mean_absolute_difference_as_percent_of_the_mean_size": 11.9, "mean_absolute_difference_in_changes_between_members_as_percent_of_their_mean_size": 11.4}, "PBEsol against HSE06": {"on_each_member's_sign": {"agree": 6, "disagree": 0}, "on_each_pair's_order": {"agree": 14, "disagree": 0, "too_close_to_tell": 1}, "mean_difference": 3.27, "mean_absolute_difference_as_percent_of_the_mean_size": 12.5, "mean_absolute_difference_in_changes_between_members_as_percent_of_their_mean_size": 9.6}}}, {"quantity": "the principal hyperfine coupling of ¹⁴N, for the shell and along the axis where it's largest in HSE06, in MHz", "methods_and_checks": ["These are calculated by DFT in VASP, in HSE06, a dielectric-dependent PBE0, r²SCAN and PBEsol, all at HSE06's static structure, with no spin–orbit coupling. Even in the hybrids, a small isotropic part can be off by tens of per cent or more for that reason, as each record's tests on radicals show. Each cell has one k-point. For the same spin density a coupling goes as 1/S. Against measured couplings, HSE06's median error in size was 7% for nuclei other than transition-metal guests' own, which passed our check, and 39% for those, which missed it: d³ and d⁵ ions were too small, and the d⁷ and d⁸ ions of Co, Ni and Cu too large."], "members": [{"member": "C_B, S = 1/2", "note": "never the lowest charge", "HSE06": 28.5, "DD-PBE0": 28.7, "r²SCAN": 30.4, "PBEsol": 21.9}, {"member": "H_i, S = 1/2", "note": "never the lowest charge", "HSE06": 34.4, "DD-PBE0": 34.6, "r²SCAN": 39.5, "PBEsol": 28.6}, {"member": "Mg_B, S = 1/2", "HSE06": 93.7, "DD-PBE0": 95.3, "r²SCAN": 97.9, "PBEsol": 64.0}, {"member": "O_N, S = 1/2", "HSE06": 39.2, "DD-PBE0": 39.4, "r²SCAN": 44.8, "PBEsol": 32.8}, {"member": "Si_B, S = 1/2", "note": "never the lowest charge", "HSE06": 43.3, "DD-PBE0": 43.4, "r²SCAN": 46.3, "PBEsol": 42.6}, {"member": "v_N, S = 1/2", "note": "never the lowest charge", "HSE06": 13.6, "DD-PBE0": 13.7, "r²SCAN": 14.6, "PBEsol": 11.9}], "agreement": {"margin": 1.0, "all methods": {"on_each_member's_sign": {"agree": 6, "disagree": 0}, "on_each_pair's_order": {"agree": 15, "disagree": 0}}, "DD-PBE0 against HSE06": {"on_each_member's_sign": {"agree": 6, "disagree": 0}, "on_each_pair's_order": {"agree": 15, "disagree": 0}, "mean_difference": 0.4, "mean_absolute_difference_as_percent_of_the_mean_size": 0.9, "mean_absolute_difference_in_changes_between_members_as_percent_of_their_mean_size": 1.7}, "r²SCAN against HSE06": {"on_each_member's_sign": {"agree": 6, "disagree": 0}, "on_each_pair's_order": {"agree": 15, "disagree": 0}, "mean_difference": 3.47, "mean_absolute_difference_as_percent_of_the_mean_size": 8.2, "mean_absolute_difference_in_changes_between_members_as_percent_of_their_mean_size": 7.5}, "PBEsol against HSE06": {"on_each_member's_sign": {"agree": 6, "disagree": 0}, "on_each_pair's_order": {"agree": 15, "disagree": 0}, "mean_difference": -8.48, "mean_absolute_difference_as_percent_of_the_mean_size": 20.1, "mean_absolute_difference_in_changes_between_members_as_percent_of_their_mean_size": 35.6}}}]}